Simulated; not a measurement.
{"series": "Adsorption of chlorinating gases on bare CoSi₂(111), ending in a Si–Co–Si trilayer", "what_changes": "the gas", "about": "These values are gathered from the members' own records, and the series may have further members that aren't given here. A pair of members is compared in the methods that have both. The methods disagree on it if two put it in opposite orders, each by more than any stated margin, and it's otherwise too close to tell if one is within that margin. Signs are counted likewise. A percentage is null where the mean size is within the margin. Agreement between methods doesn't show that they're right.", "quantities": [{"quantity": "adsorption energy, in eV", "methods_and_checks": ["Plane-wave PAW DFT, with one adsorbate in a periodic slab's cell. A learned potential proposed the poses, r²SCAN+rVV10 relaxed the best, and the other functionals took its lowest structure, which they relaxed again on metals and left as it was elsewhere, so another form may be lower in them. Each value is for the lowest structure found in which the adsorbate stays whole, counted from the clean slab and the free adsorbate, and is negative for binding. A member that reacted in every start, or in effect in its lowest structure, is missing. Reactions weren't searched for and no barrier was calculated, so a member with no remark on a lower product may be only metastable too. Members can also differ in their cell, as each one's coverage shows, and unlike surfaces in their slab's thickness and in how fully they're ended."], "members": [{"member": "HCl", "note": "0.9 per nm²; no bond to the surface; its class is unchecked against measurements", "r²SCAN+rVV10": -0.21, "rev-vdW-DF2": -0.21, "vdW-DF2": -0.18}, {"member": "BCl3", "note": "0.9 per nm²; B bonded to the surface's Co at 2.01 Å; the search also met a lower product of a reaction, at -1.33 eV in r²SCAN+rVV10; its class is unchecked against measurements", "r²SCAN+rVV10": -0.66, "rev-vdW-DF2": -0.43}, {"member": "SOCl2", "note": "0.9 per nm²; S bonded to the surface's Co at 2.08 Å; the search also met a lower product of a reaction, at -5.22 eV in r²SCAN+rVV10; its class is unchecked against measurements", "r²SCAN+rVV10": -0.83, "rev-vdW-DF2": -0.64}], "agreement": {"margin": 0.05, "all methods": {"on_each_member's_sign": {"agree": 3, "disagree": 0}, "on_each_pair's_order": {"agree": 3, "disagree": 0}}, "rev-vdW-DF2 against r²SCAN+rVV10": {"on_each_member's_sign": {"agree": 3, "disagree": 0}, "on_each_pair's_order": {"agree": 3, "disagree": 0}, "mean_difference": 0.14, "mean_absolute_difference_as_percent_of_the_mean_size": 24.7, "mean_absolute_difference_in_changes_between_members_as_percent_of_their_mean_size": 37.1}}}]}